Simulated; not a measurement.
{"series": "Ordered monolayers: R–COOH → RCOO* + ½ H₂; bare Rh(111); 2.30 molecules per nm²", "what_changes": "the tail", "about": "These values are gathered from the members' own records, and the series may have further members that aren't given here. A pair of members is compared in the methods that have both. The methods disagree on it if two put it in opposite orders, each by more than any stated margin, and it's otherwise too close to tell if one is within that margin. Signs are counted likewise. A percentage is null where the mean size is within the margin. Agreement between methods doesn't show that they're right.", "quantities": [{"quantity": "the energy of the equation, per molecule, in eV", "methods_and_checks": ["Plane-wave PAW DFT in VASP 6.6.1, at 0 K with no vibrations. rev-vdW-DF2 relaxed the structures, and r²SCAN+rVV10, optB88-vdW and BEEF-vdW are single points on those. These calculations missed our marks against measured monolayers, as their changes of work function are off by 69 to 87%, mostly too negative, and their energies are unchecked. A second, harder search of 55 random layers found a packing over 0.1 eV lower for 3 of them, by up to 0.3 eV (16%). It moved their changes of work function, which depend strongly on the packing, by about 0.14 eV (12%) on average, and by up to 1.6 eV."], "members": [{"member": "R = 1H,1H,2H,2H-perfluorohexyl", "rev-vdW-DF2": -1.21, "r²SCAN+rVV10": -1.49, "optB88-vdW": -1.5, "BEEF-vdW": -0.97}, {"member": "R = 1H,1H,2H,2H-perfluorodecyl", "rev-vdW-DF2": -1.36, "r²SCAN+rVV10": -1.69, "optB88-vdW": -1.84, "BEEF-vdW": -1.24}], "agreement": {"margin": 0.1, "all methods": {"on_each_member's_sign": {"agree": 2, "disagree": 0}, "on_each_pair's_order": {"agree": 1, "disagree": 0}}, "r²SCAN+rVV10 against rev-vdW-DF2": {"on_each_member's_sign": {"agree": 2, "disagree": 0}, "on_each_pair's_order": {"agree": 1, "disagree": 0}, "mean_difference": -0.305, "mean_absolute_difference_as_percent_of_the_mean_size": 23.7, "mean_absolute_difference_in_changes_between_members_as_percent_of_their_mean_size": 33.3}, "optB88-vdW against rev-vdW-DF2": {"on_each_member's_sign": {"agree": 2, "disagree": 0}, "on_each_pair's_order": {"agree": 1, "disagree": 0}, "mean_difference": -0.385, "mean_absolute_difference_as_percent_of_the_mean_size": 30.0, "mean_absolute_difference_in_changes_between_members_as_percent_of_their_mean_size": 126.7}, "BEEF-vdW against rev-vdW-DF2": {"on_each_member's_sign": {"agree": 2, "disagree": 0}, "on_each_pair's_order": {"agree": 1, "disagree": 0}, "mean_difference": 0.18, "mean_absolute_difference_as_percent_of_the_mean_size": 14.0, "mean_absolute_difference_in_changes_between_members_as_percent_of_their_mean_size": 80.0}}}, {"quantity": "the change of work function, in eV", "methods_and_checks": ["Plane-wave PAW DFT in VASP 6.6.1, at 0 K with no vibrations. rev-vdW-DF2 relaxed the structures, and r²SCAN+rVV10, optB88-vdW and BEEF-vdW are single points on those. These calculations missed our marks against measured monolayers, as their changes of work function are off by 69 to 87%, mostly too negative, and their energies are unchecked. A second, harder search of 55 random layers found a packing over 0.1 eV lower for 3 of them, by up to 0.3 eV (16%). It moved their changes of work function, which depend strongly on the packing, by about 0.14 eV (12%) on average, and by up to 1.6 eV."], "members": [{"member": "R = 1H,1H,2H,2H-perfluorohexyl", "rev-vdW-DF2": -0.73, "r²SCAN+rVV10": -0.7, "optB88-vdW": -0.71, "BEEF-vdW": -0.58}, {"member": "R = 1H,1H,2H,2H-perfluorodecyl", "rev-vdW-DF2": -0.64, "r²SCAN+rVV10": -0.6, "optB88-vdW": -0.61, "BEEF-vdW": -0.48}], "agreement": {"margin": 0.3, "all methods": {"on_each_member's_sign": {"agree": 2, "disagree": 0}, "on_each_pair's_order": {"agree": 0, "disagree": 0, "too_close_to_tell": 1}}, "r²SCAN+rVV10 against rev-vdW-DF2": {"on_each_member's_sign": {"agree": 2, "disagree": 0}, "on_each_pair's_order": {"agree": 0, "disagree": 0, "too_close_to_tell": 1}, "mean_difference": 0.035, "mean_absolute_difference_as_percent_of_the_mean_size": 5.1, "mean_absolute_difference_in_changes_between_members_as_percent_of_their_mean_size": null}, "optB88-vdW against rev-vdW-DF2": {"on_each_member's_sign": {"agree": 2, "disagree": 0}, "on_each_pair's_order": {"agree": 0, "disagree": 0, "too_close_to_tell": 1}, "mean_difference": 0.025, "mean_absolute_difference_as_percent_of_the_mean_size": 3.6, "mean_absolute_difference_in_changes_between_members_as_percent_of_their_mean_size": null}, "BEEF-vdW against rev-vdW-DF2": {"on_each_member's_sign": {"agree": 2, "disagree": 0}, "on_each_pair's_order": {"agree": 0, "disagree": 0, "too_close_to_tell": 1}, "mean_difference": 0.155, "mean_absolute_difference_as_percent_of_the_mean_size": 22.6, "mean_absolute_difference_in_changes_between_members_as_percent_of_their_mean_size": null}}}]}